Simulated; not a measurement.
{"material": "Pnma IrSi(010) on I-42d ZnSnP₂(101)", "family": "metals on semiconductors and insulators", "design": {"substrate": "ZnSnP2", "film": "IrSi", "fit": 1}, "method": "One abrupt interface between two stoichiometric slabs in vacuum, at 0 K, with the film strained to the substrate. Indices are on the axes of each space group's standard setting. Each crystal was relaxed beforehand in r²SCAN+rVV10 in VASP. The learned potential PET-MAD ranked its faces and endings, and with D3 chose the arrangement, and but for magnetic metals and some other magnets set the film's thinning and inner displacements and each slab's far face, which DFT holds as they are. r²SCAN+rVV10 in our DFT code (PAW, 480 eV, dipole correction) relaxed up to 6 Å on each side of the interface, and the same atoms of each slab alone, for up to three pairs of endings. The values are those of the pair with the highest work of separation less the cost of its two cuts, which is the potential's less what the bare slabs gain in DFT. Band edges are those of the unstrained bulk crystals in HSE06, plus any spin–orbit shift from r²SCAN in VASP, lined up by the atoms' potentials in each slab's middle, and followed to the interface along any field there.", "check_against_measurements": {"summary": "The barriers were compared with published measurements on 249 pairs, whatever face was measured and with a pair's two barriers related by its measured gap, and were 0.45 eV off for electrons and 0.53 for holes (root mean square), with the largest misses on wide gaps. Their differences between two substrates under one metal beat predicting none, though for electrons only narrowly without the gaps of over 5 eV, but those between two metals on one substrate didn't: they were 0.44 eV off against 0.38, though 70% of those measured at 0.2 eV or more had the right sign. The works were compared with those of 62 pairs, mostly from liquid drops on ceramics or glass and then raised by 28% (the median by which the solid metals' calculated surface energies exceed their liquids' measured surface tensions), and were 0.76 J/m² too high on average, most of all on nitrides, SiC and diamond, and their differences were worse than predicting none (1.04 against 0.54 J/m²). The dipole is unchecked. Where two metals' barriers were calculated to differ by 0.65 eV or more, the measured difference was typically a third of that, so a ranking of metals is the calculation's, and may not hold in real contacts. The 25 electron barriers that were calculated at 0.6 eV or less, with 1.5 eV or more for holes, were 0.5 eV too low on average. About a fifth of the library was added after this comparison: most of its magnets, ordered alloys and semimetals, every crystal of over 24 atoms, and those with Pr, Nd or a noble gas. Eleven electron barriers with those metals, seven of them Cr's, were then 0.77 eV off, or 0.43 without Cr on BN, which was 2.2 eV too low. Three more were stopped unfinished.", "properties": {"electron barrier": {"bar": "missed, with an error in a change of substrate of 0.63 eV, against a bar of 0.40 and 1.31 for predicting no change", "least_change_taken_as_resolved": "0.65 eV"}, "hole barrier": {"bar": "missed, with an error in a change of substrate of 0.80 eV, against a bar of 0.40 and 1.71 for predicting no change", "least_change_taken_as_resolved": "0.8 eV"}}, "failed": {"a barrier's change between two metals on one substrate": "an error of 0.44 eV, against a bar of 0.40 and 0.38 for predicting no change", "work of separation": "an error in a change of 1.04 J/m², against a bar of 0.45 and 0.54 for predicting no change"}}, "known_limit": "Against measurements of liquid metals on crystals with a gap, this method's works of separation did worse than predicting no change. They are those of ideal, clean faces, and can be many times the measured ones, above all on diamond, SiC and nitrides. Our DFT code often warns that a k-mesh, which is shifted off Γ, lacks the crystal's symmetry. For 107 bulk crystals with that warning, the HSE06 gaps were within 0.1 eV of VASP's. Its effect on the slabs is untested.", "warnings": ["Nothing tests how far the two crystals would react in time, or whether this interface could be grown. Other faces, endings or oxygen contents can give very different values."], "caution": "Some of these results are doubtful; see the notes after them.", "substrate": {"formula": "ZnSnP2", "space_group": "I-42d", "lattice_lengths_A": [5.631, 5.631, 11.285], "face": "(101)", "cells_in_the_ending": 2, "outer_planes_before_relaxing": "P, Zn₂ at 0.6 Å, P₂ at 1.1 Å, Sn₂ at 1.9 Å", "on_the_relaxed_bare_face": "each element's outermost atom lies at a depth of 0.0 Å for P, 0.8 Å for Zn and 1.4 Å for Sn", "hse06_gap_eV": 1.72, "r2scan_rvv10_gap_without_spin_orbit_coupling_eV": 1.29, "spin_orbit_coupling_included": true, "bare_ionisation_energy_eV": 5.23, "bare_electron_affinity_eV": 3.51}, "film": {"formula": "IrSi", "space_group": "Pnma", "lattice_lengths_A": [5.529, 3.248, 6.244], "face": "(010)", "cells_in_the_ending": 1, "outer_planes_before_relaxing": "Ir₂Si₂, Ir₂Si₂ at 1.6 Å", "on_the_relaxed_bare_face": "each element's outermost atom lies at a depth of 0.0 Å for Si and 0.2 Å for Ir", "note": "The lattice lengths are the unstrained crystal's, and the bare levels the strained film's.", "bare_work_function_eV": 5.04}, "fit": "2 cells of IrSi(010) on 2 of ZnSnP₂(101), with [100] along [010], in 71.0 Å² and 144 atoms; the film is strained by +1.8% and +1.0% in the plane and −3.3% along its normal", "values": {"electron_barrier_eV": 0.85, "hole_barrier_eV": 0.87, "work_of_separation_J_per_m2": 2.07, "shortest_distance_across_A": 2.2, "interface_dipole_eV": 0.68}, "standard_errors": {}, "definitions": {"electron_barrier_eV": "The substrate's conduction edge less the Fermi level.", "hole_barrier_eV": "The Fermi level less the substrate's valence edge.", "work_of_separation_J_per_m2": "The energy to part the interface into two relaxed slabs, with the film still strained.", "shortest_distance_across_A": "The shortest distance between an atom of the substrate and one of the film.", "interface_dipole_eV": "How far joining raises the film's levels against the substrate's, from where a common vacuum level puts them."}, "search": ["the learned potential PET-MAD, with D3's dispersion, relaxed 32 placings of 2 pairs of endings, and has a work of separation of 2.10 J/m² for this one", "ZnSnP₂(101) is made neutral by a partly filled outer plane, and ends, before relaxing and in 2 cells of its face, in P, Zn₂ at 0.6 Å, P₂ at 1.1 Å, Sn₂ at 1.9 Å", "IrSi ends, before relaxing and in one cell of its face, in Ir₂Si₂, Ir₂Si₂ at 1.6 Å"], "other_endings": ["in the same DFT with ZnSnP₂ ending in Zn, P at 0.6 Å, Zn at 1.3 Å, P₂ at 1.8 Å, which ranks 0.23 J/m² behind: electron barrier 1.07 eV, hole barrier 0.65 eV, dipole +0.18 eV and work of separation 1.75 J/m², with a bare ionisation energy of 5.51 eV for ZnSnP₂ and Si–P nearest across (its joined cell's furthest atom, of Zn, moved 1.02 Å)"], "bonding": "shortest distance across 2.20 Å (Si–P, the film's atom first); contacts within 1.17 times their covalent radii and 0.7 Å of both atoms' shortest: Si–P 4.2 per nm² at 2.20–2.48 Å, Ir–P 4.2 per nm² at 2.37–2.42 Å, Si–Zn 5.6 per nm² at 2.50–2.69 Å, Ir–Sn 1.4 per nm² at 2.64 Å, Ir–Zn 5.6 per nm² at 2.72–2.79 Å", "structure": {"cell_A": [[5.631, 0.0, 0.0], [0.0, 12.612, 0.0], [0.0, 0.0, 50.4]], "symbols": "P Zn Zn P P Sn Sn P P Sn Sn P P Zn Zn P P Zn Zn P P Sn Sn P P Sn Sn P P Zn Zn P P Zn Zn P P Sn Sn P P Sn Sn P P Zn Zn P P Zn Zn P P Sn Sn P P Sn Sn P P Zn Zn P P Zn Zn P P Sn Sn P P Sn Sn P P Zn Zn P Ir Ir Si Si Ir Ir Si Si Ir Ir Si Si Ir Ir Si Si Ir Ir Si Si Ir Ir Si Si Ir Ir Si Si Ir Ir Si Si Ir Ir Si Si Ir Ir Si Si Ir Ir Si Si Ir Ir Si Si Ir Ir Si Si Ir Ir Si Si Ir Ir Si Si Ir Ir Si Si", "substrate_atoms": 80, "positions_from_the_learned_potential_A": [[3.44, 7.5, 6.82], [2.98, 9.81, 7.63], [0.9, 3.57, 7.79], [4.14, 11.94, 7.57], [1.86, 6.05, 7.68], [2.65, 1.42, 8.26], [5.45, 7.52, 8.46], [1.25, 9.51, 9.13], [4.49, 3.18, 9.04], [5.48, 11.52, 9.66], [2.96, 5.09, 9.8], [1.45, 0.72, 10.43], [4.22, 7.07, 10.59], [0.04, 2.51, 11.01], [2.73, 8.91, 10.96], [4.07, 10.76, 11.63], [1.3, 4.44, 11.61], [2.82, 0.03, 12.26], [0.0, 6.34, 12.26], [4.22, 1.87, 12.78], [1.41, 8.17, 12.78], [2.82, 3.81, 13.52], [0.0, 10.12, 13.52], [1.53, 12.01, 14.15], [4.35, 5.7, 14.15], [0.0, 1.29, 14.78], [2.82, 7.59, 14.78], [1.41, 3.23, 15.52], [4.22, 9.54, 15.52], [0.0, 5.07, 16.04], [2.82, 11.38, 16.04], [4.1, 0.65, 16.67], [1.28, 6.96, 16.67], [2.82, 2.55, 17.3], [0.0, 8.85, 17.3], [4.22, 4.38, 17.82], [1.41, 10.69, 17.82], [2.82, 6.33, 18.56], [0.0, 0.02, 18.56], [1.53, 1.91, 19.19], [4.35, 8.22, 19.19], [0.0, 3.8, 19.82], [2.82, 10.11, 19.82], [1.41, 5.75, 20.56], [4.22, 12.05, 20.56], [0.0, 7.58, 21.08], [2.82, 1.28, 21.08], [4.1, 3.17, 21.71], [1.28, 9.47, 21.71], [2.82, 5.06, 22.34], [0.0, 11.37, 22.34], [4.22, 6.9, 22.86], [1.41, 0.59, 22.86], [2.82, 8.84, 23.6], [0.0, 2.54, 23.6], [1.53, 4.43, 24.23], [4.35, 10.73, 24.23], [0.0, 6.32, 24.86], [2.82, 0.01, 24.86], [1.41, 8.26, 25.6], [4.22, 1.96, 25.6], [5.59, 10.06, 26.16], [2.89, 3.86, 26.02], [4.08, 5.74, 26.78], [1.31, 11.93, 26.74], [2.77, 7.61, 27.47], [0.09, 1.24, 27.27], [4.26, 9.37, 28.03], [1.31, 3.22, 27.61], [2.84, 11.34, 28.66], [5.61, 5.09, 28.69], [1.47, 6.96, 29.41], [4.36, 0.66, 29.09], [5.48, 8.81, 30.24], [2.89, 2.66, 29.39], [1.51, 10.68, 30.71], [4.22, 4.36, 30.77], [5.18, 0.6, 31.23], [2.39, 5.84, 31.27], [1.45, 1.96, 31.25], [2.01, 12.38, 43.41], [4.82, 0.36, 43.41], [1.02, 8.18, 43.58], [3.83, 10.87, 43.58], [2.06, 9.76, 42.17], [4.88, 9.28, 42.17], [3.11, 1.29, 42.09], [0.29, 11.44, 42.09], [2.05, 12.37, 40.45], [4.87, 0.36, 40.45], [1.03, 8.33, 40.51], [3.85, 10.71, 40.51], [2.1, 9.79, 38.94], [4.91, 9.25, 38.94], [3.1, 1.26, 38.94], [0.29, 11.47, 38.94], [2.06, 12.38, 37.4], [4.88, 0.35, 37.45], [1.05, 8.33, 37.35], [3.86, 10.72, 37.36], [2.09, 9.8, 35.76], [4.91, 9.27, 35.76], [3.14, 1.24, 35.83], [0.25, 11.55, 35.76], [2.07, 12.41, 34.29], [4.89, 0.35, 33.93], [1.06, 8.27, 34.2], [3.87, 10.76, 34.17], [2.16, 9.84, 32.84], [4.98, 9.14, 32.82], [2.99, 1.33, 32.73], [0.34, 11.32, 32.64], [2.01, 6.08, 43.41], [4.82, 6.66, 43.41], [1.02, 1.87, 43.58], [3.83, 4.56, 43.58], [2.06, 3.45, 42.17], [4.88, 2.98, 42.17], [3.11, 7.6, 42.09], [0.29, 5.14, 42.09], [2.05, 6.06, 40.45], [4.87, 6.67, 40.45], [1.03, 2.02, 40.51], [3.85, 4.41, 40.51], [2.1, 3.48, 38.94], [4.91, 2.94, 38.94], [3.1, 7.57, 38.94], [0.29, 5.16, 38.94], [2.08, 6.09, 37.4], [4.89, 6.66, 37.38], [1.04, 1.99, 37.39], [3.87, 4.43, 37.37], [2.09, 3.51, 35.86], [4.89, 2.87, 35.82], [3.12, 7.57, 35.79], [0.32, 5.17, 35.81], [2.13, 6.11, 34.17], [4.93, 6.59, 34.22], [1.0, 2.01, 34.3], [3.87, 4.39, 34.25], [2.02, 3.57, 32.88], [4.86, 2.97, 32.6], [3.15, 7.68, 32.66], [0.25, 5.14, 32.68]], "relaxed_positions_A": [[3.44, 7.5, 6.82], [2.98, 9.81, 7.63], [0.9, 3.57, 7.79], [4.14, 11.94, 7.57], [1.86, 6.05, 7.68], [2.65, 1.42, 8.26], [5.45, 7.52, 8.46], [1.25, 9.51, 9.13], [4.49, 3.18, 9.04], [5.48, 11.52, 9.66], [2.96, 5.09, 9.8], [1.45, 0.72, 10.43], [4.22, 7.07, 10.59], [0.04, 2.51, 11.01], [2.73, 8.91, 10.96], [4.07, 10.76, 11.63], [1.3, 4.44, 11.61], [2.82, 0.03, 12.26], [0.0, 6.34, 12.26], [4.22, 1.87, 12.78], [1.41, 8.17, 12.78], [2.82, 3.81, 13.52], [0.0, 10.12, 13.52], [1.53, 12.01, 14.15], [4.35, 5.7, 14.15], [0.0, 1.29, 14.78], [2.82, 7.59, 14.78], [1.41, 3.23, 15.52], [4.22, 9.54, 15.52], [0.0, 5.07, 16.04], [2.82, 11.38, 16.04], [4.1, 0.65, 16.67], [1.28, 6.96, 16.67], [2.82, 2.55, 17.3], [0.0, 8.85, 17.3], [4.22, 4.38, 17.82], [1.41, 10.69, 17.82], [2.82, 6.33, 18.56], [0.0, 0.02, 18.56], [1.53, 1.91, 19.19], [4.35, 8.22, 19.19], [0.0, 3.8, 19.82], [2.82, 10.11, 19.82], [1.41, 5.75, 20.56], [4.22, 12.05, 20.56], [0.0, 7.58, 21.08], [2.82, 1.28, 21.08], [4.1, 3.17, 21.71], [1.28, 9.47, 21.71], [2.82, 5.06, 22.34], [0.0, 11.37, 22.34], [4.22, 6.9, 22.86], [1.41, 0.59, 22.86], [2.82, 8.84, 23.6], [0.0, 2.54, 23.6], [1.53, 4.43, 24.23], [4.35, 10.73, 24.23], [0.0, 6.32, 24.86], [2.82, 0.01, 24.86], [1.41, 8.26, 25.6], [4.22, 1.96, 25.6], [5.59, 10.05, 26.17], [2.9, 3.88, 26.02], [4.1, 5.74, 26.8], [1.33, 11.92, 26.74], [2.77, 7.6, 27.47], [0.13, 1.24, 27.24], [4.26, 9.36, 28.05], [1.34, 3.23, 27.62], [2.88, 11.37, 28.66], [5.64, 5.08, 28.72], [1.49, 6.98, 29.44], [4.45, 0.65, 29.08], [5.48, 8.83, 30.27], [2.98, 2.65, 29.36], [1.5, 10.72, 30.72], [4.25, 4.37, 30.84], [5.17, 0.71, 31.26], [2.33, 5.76, 31.26], [1.53, 1.91, 31.19], [1.96, 12.38, 43.45], [4.77, 0.35, 43.46], [0.97, 8.18, 43.63], [3.78, 10.86, 43.63], [2.01, 9.75, 42.22], [4.82, 9.28, 42.22], [3.06, 1.29, 42.13], [0.24, 11.44, 42.14], [2.0, 12.37, 40.5], [4.82, 0.36, 40.5], [0.98, 8.33, 40.56], [3.8, 10.71, 40.56], [2.05, 9.79, 38.99], [4.86, 9.25, 38.99], [3.05, 1.26, 38.99], [0.24, 11.46, 38.99], [2.03, 12.38, 37.4], [4.85, 0.34, 37.45], [1.03, 8.32, 37.37], [3.83, 10.7, 37.37], [2.05, 9.79, 35.75], [4.87, 9.24, 35.76], [3.1, 1.25, 35.85], [0.21, 11.53, 35.78], [2.02, 12.39, 34.32], [4.85, 0.34, 33.95], [1.02, 8.26, 34.19], [3.84, 10.76, 34.19], [2.14, 9.85, 32.84], [4.95, 9.16, 32.83], [2.99, 1.29, 32.71], [0.31, 11.33, 32.65], [1.96, 6.07, 43.45], [4.77, 6.66, 43.46], [0.97, 1.87, 43.63], [3.78, 4.56, 43.63], [2.01, 3.45, 42.22], [4.82, 2.97, 42.22], [3.06, 7.59, 42.13], [0.24, 5.14, 42.14], [2.0, 6.06, 40.5], [4.82, 6.67, 40.5], [0.98, 2.02, 40.56], [3.8, 4.4, 40.56], [2.05, 3.48, 38.99], [4.86, 2.94, 38.99], [3.05, 7.57, 38.99], [0.24, 5.16, 38.99], [2.05, 6.09, 37.45], [4.86, 6.65, 37.4], [0.99, 2.01, 37.41], [3.84, 4.41, 37.39], [2.05, 3.55, 35.86], [4.86, 2.87, 35.77], [3.06, 7.5, 35.78], [0.29, 5.2, 35.8], [2.07, 6.11, 34.02], [4.88, 6.59, 34.17], [0.97, 1.99, 34.3], [3.8, 4.43, 34.25], [1.94, 3.52, 32.87], [4.78, 2.96, 32.74], [3.14, 7.7, 32.62], [0.21, 5.15, 32.59]], "largest_force_eV_per_A": 0.062}, "notes_on_the_results": {"warnings": ["ZnSnP₂'s bare levels, and so the dipole, are those of its partly filled plane, and may be far from a real surface's. So may the line-up, where the crystals hardly bond."]}, "run_times": ["structure search with the learned potential PET-MAD and D3 (144 atoms): 486 s on 16 vCPUs (AMD EPYC).", "r²SCAN+rVV10 potentials and edges of a bulk crystal in our DFT code (8 atoms): 7 s on 16 vCPUs (AMD EPYC).", "HSE06 band edges of a bulk crystal in our DFT code (8 atoms): 9 s on 16 vCPUs (AMD EPYC).", "r²SCAN+rVV10 relaxation of a slab in our DFT code, 5 runs (64 to 144 atoms): 63 to 638 s each on 16 vCPUs (AMD EPYC, Intel Xeon).", "r²SCAN+rVV10 single point of a slab in our DFT code, 2 runs (144 atoms): 327 to 340 s each on 60 vCPUs (Intel Xeon).", "r²SCAN+rVV10 single point of a slab in our DFT code, 3 runs (64 to 80 atoms): 65 to 120 s each on 16 vCPUs (AMD EPYC)."]}